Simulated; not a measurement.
{"formula": "Ba2Cu2RhF12", "space_group": "P-1", "property": "magnetic ground state among collinear orders", "method": {"name": "r²SCAN", "program": "dft", "known_error": "On insulators without a U in our tests, it told rightly whether a magnet has a net moment or is an antiferromagnet in 124 of 135, missed measured ordered moments by 0.4 μB on average, and gave an order to 9 of 22 that really have none. Its competing phases and elements may have used one too. Put on one zero, their energies agreed within 0.13 meV per atom in nine of ten, but about one magnetic run in fifty ended in another state."}, "notes": ["The moments are spins alone, and a site's is that within a sphere whose radius is about 0.4 of its atom's shortest bond.", "A label such as F2 counts that element's sites, in the structure's order."], "caution": "Some of these results are doubtful; see the notes after them.", "values": {"magnetic_order": "antiferromagnetic", "kind_of_order_is_decided_in_this_method": false, "net_moment_μB_per_formula_unit": 0.0, "site_moments_μB": {"Cu": [0.9, -0.9], "Rh": [0.28, -0.28], "F2": [0.05, -0.05], "F3": [0.09, -0.09], "F4": [0.09, -0.09], "F5": [0.06, -0.06], "F6": [0.08, -0.08]}, "list_of_orders": [{"order": "the ground state's order (spins opposed in none of the Cu–Cu pairs at 3.03 Å, none at 4.78 Å, all at 5.63 Å and none at 5.68 Å)", "energy_meV_per_magnetic_atom": -1.0}, {"order": "parallel spins", "energy_meV_per_magnetic_atom": 0}, {"order": "spins opposed in none of the Cu–Cu pairs at 3.03 Å, all at 4.78 Å, none at 5.63 Å and all at 5.68 Å", "energy_meV_per_magnetic_atom": 2.6}, {"order": "spins opposed in none of the Cu–Cu pairs at 3.03 Å, all at 4.78 Å, all at 5.63 Å and all at 5.68 Å", "energy_meV_per_magnetic_atom": 3.6}, {"order": "spins opposed in all of the Cu–Cu pairs at 3.03 Å, none at 4.78 Å, all at 5.63 Å and all at 5.68 Å", "energy_meV_per_magnetic_atom": 4.7}]}, "structure": {"cell": {"a": 5.308, "b": 6.963, "c": 7.336, "alpha": 64.92, "beta": 70.32, "gamma": 73.11}, "sites": [["Ba", "2i", 0.2123, 0.2952, 0.274], ["Cu", "2i", 0.448, 0.7192, 0.3342], ["Rh", "1a", 0, 0, 0], ["F", "2i", 0.0358, 0.7134, 1.0029], ["F", "2i", 0.0955, 0.8914, 0.2676], ["F", "2i", 0.2419, 0.4608, 0.5518], ["F", "2i", 0.3336, 0.8421, 0.5375], ["F", "2i", 0.3767, 1.0098, 0.852], ["F", "2i", 0.4771, 0.4026, 0.8631]], "relaxed_in": "r²SCAN", "starting_structure": "a guess, made by putting other elements into another crystal's structure, and relaxing or resizing it with learned potentials"}, "ground_state": {"method": "r²SCAN", "program": "dft", "energy_above_hull_meV_per_atom": 0}, "notes_on_the_results": {"notes": ["By their coarse meshes of k-points, the list's energies can be several meV off.", "The magnetic order is undecided, since the lowest states are too close to rank with confidence. One of them has a net moment of 3.0 μB per formula unit, and the values are for another. Spins are parallel out to 5.31 Å, and opposed in all of the Cu–Cu pairs at 5.63 Å and in none at 5.68 Å. The spins form alternating (011) layers, 5.6 Å apart.", "This is the lowest state found from 17 collinear starts. The list's distances and energies, per Cu, are from rougher runs with fewer k-points, on the structure relaxed from parallel spins. With the full k-points, and relaxed only where that promised a gain, this state lies 1.0 meV per Cu below parallel spins. Relaxing this order promised next to no gain, so its structure is the one to which the parallel start relaxed. The list leaves out further states, from +5.2 up.", "By our own fit to the orders' energies, the couplings compete. So a non-collinear order, which this search leaves out, is likely to be lower.", "Without a U, the gap in r²SCAN of a compound with moments on an open d shell can be several times too narrow."]}}